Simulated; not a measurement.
{"property": "wetting of a surface by a metal: the energies of its first pseudomorphic layers", "metal": "Rh", "substrate": "bare TaC(100)", "series": ["Whole layers on bare TaC(100), by the metal", "Whole layers of Rh, by the substrate"], "slab": "The slab was cut from the bulk crystal, with 8 atomic layers. The lowest 2 are held at the bulk's places. Its cell has 16 atoms. ", "method": "Plane-wave PAW DFT, with a dipole correction, a 15×15 k-mesh and 0.15 eV of Gaussian smearing, from which the energies are extrapolated to none. r²SCAN+rVV10 (cutoff 450 eV) chose the structures. PBEsol (420 eV), rev-vdW-DF2 (420 eV) and RPBE (420 eV) relaxed those again wherever they give a value, with no wider search. All are on r²SCAN+rVV10's lattice. In the DFT code each final energy had a search for lower electronic states with collinear spins, which doesn't try every magnetic order. There is no spin–orbit, zero-point or thermal term, and no vibrations were calculated. The free atom is in each method's lowest state, which needn't be the real atom's.", "search": "Each layer has one atom in the face's smallest cell. It was relaxed from several symmetric places on each of the lowest stacks so far. Each method then relaxed the best again from a shifted start with no symmetry, while the other places may be saddles. The face's smallest cell allows nothing with a longer period, such as a slightly denser or looser layer, a dislocation, a ripple, or an alloy or antiferromagnetic order within a layer, any of which could lie lower. The clean face is unreconstructed too, which favours wetting where the real one reconstructs.", "definitions": "A layer's energy is the best stack's with it less the best without it, for each atom, over the unstrained bulk metal. If the first is negative, a whole layer is lower than large islands on this bare surface, so the metal wets it in equilibrium. If it's positive, this pseudomorphic layer alone doesn't wet.", "known_errors": "This method missed our own mark against measurements. In r²SCAN+rVV10 the first layer's sign gave the observed growth in 29 of 35 pairs, and wrongly said 'wets' in 1 and 'does not wet' in 5, while guessing that metals alone are wetted gets 29. Most of the latter misses are cobalt's. Real growth needn't be in equilibrium, and no nitride or carbide was among those pairs. On twelve of their own faces, metals' layers, which should be zero, were within 0.04 eV of it (about 1% of their cohesive energies). The smallest cell can hold a layer that isn't stable. ", "layers'_energies_over_the_bulk_metal_eV": {"layer 1": {"r²SCAN+rVV10": 0.5, "PBEsol": 0.49, "rev-vdW-DF2": 0.43, "RPBE": 0.38}, "layer 2": {"r²SCAN+rVV10": 0.54, "PBEsol": 0.68, "rev-vdW-DF2": 0.61, "RPBE": 0.51}, "layer 3": {"r²SCAN+rVV10": -0.05, "PBEsol": -0.17, "rev-vdW-DF2": -0.12, "RPBE": -0.02}}, "agreement_on_the_sign": {"layer 1": "all 4 methods agree", "layer 2": "all 4 methods agree", "layer 3": "too close to tell, as a value is within 0.04 eV of zero"}, "first_layer's_change_of_the_surface_energy_J_per_m2": {"r²SCAN+rVV10": 0.81, "PBEsol": 0.79, "rev-vdW-DF2": 0.7, "RPBE": 0.61}, "first_layer's_binding_against_free_atoms_eV": {"r²SCAN+rVV10": 5.29, "PBEsol": 6.19, "rev-vdW-DF2": 5.68, "RPBE": 4.61}, "free_atom's_unpaired_electrons": {"r²SCAN+rVV10": 3.0, "PBEsol": 3.0, "rev-vdW-DF2": 3.0, "RPBE": 3.0}, "bulk_metal_cohesive_energy_eV": {"r²SCAN+rVV10": 5.79, "PBEsol": 6.68, "rev-vdW-DF2": 6.11, "RPBE": 4.99}, "in_r²SCAN+rVV10": {"surface_cell_ang": [[2.62, -1.747], [1.747, 2.62]], "bulk_metal": "fcc, with a = 3.788 Å", "principal_strains_of_the_layers_percent": {"against its own fcc (100)": [17.6, 17.6], "against bcc (100) at the same volume per atom": [4.7, 4.7]}, "clean_slab": {"work_function_eV": 3.68}, "with 1 layer": {"neighbours_beneath_from_the_first_layer_up": ["1 C at 1.92 Å, and straight above C at a depth of 1.92 Å"], "top_layer's_other_places_over_this_one_eV": {"1 Ta at 2.28 Å, and straight above Ta at a depth of 2.28 Å": 1.49}, "bader_charges_from_the_first_layer_up_e": [-0.32], "Hirshfeld_moments_from_the_first_layer_up_muB": [0.0], "top_layer's_d_band_centre_within_-10_to_8_eV_of_the_Fermi_level_eV": -1.78, "work_function_eV": 3.9, "atoms_ang": ["Ta 0.000 0.000 2.000", "C 2.184 0.437 2.000", "C 0.000 0.000 4.227", "Ta 2.184 0.437 4.227", "Ta 0.000 0.000 6.428", "C 2.184 0.437 6.454", "C 0.000 0.000 8.646", "Ta 2.184 0.437 8.693", "Ta 0.000 0.000 10.891", "C 2.184 0.437 10.880", "C 0.000 0.000 13.125", "Ta 2.184 0.437 13.060", "Ta 0.000 0.000 15.313", "C 2.184 0.437 15.358", "Ta 2.184 0.437 17.576", "C 0.000 0.000 17.447", "Rh 0.000 0.000 19.371"]}, "with 2 layers": {"neighbours_beneath_from_the_first_layer_up": ["1 C at 1.99 Å, and straight above C at a depth of 1.99 Å", "4 Rh at 2.64 Å, and straight above Ta at a depth of 3.39 Å"], "bader_charges_from_the_first_layer_up_e": [-0.14, -0.05], "Hirshfeld_moments_from_the_first_layer_up_muB": [0.78, 1.57], "top_layer's_d_band_centre_within_-10_to_8_eV_of_the_Fermi_level_eV": -1.77, "work_function_eV": 4.43, "atoms_ang": ["Ta 0.000 0.000 2.000", "C 2.184 0.437 2.000", "C 0.000 0.000 4.227", "Ta 2.184 0.437 4.227", "Ta 0.000 0.000 6.444", "C 2.184 0.437 6.452", "C 0.000 0.000 8.657", "Ta 2.184 0.437 8.691", "Ta 0.000 0.000 10.896", "C 2.184 0.437 10.895", "C 0.000 0.000 13.122", "Ta 2.184 0.437 13.096", "Ta 0.000 0.000 15.312", "C 2.184 0.437 15.367", "Ta 2.184 0.437 17.538", "C 0.000 0.000 17.507", "Rh 0.000 0.000 19.498", "Rh 2.184 0.437 20.924"]}, "with 3 layers": {"neighbours_beneath_from_the_first_layer_up": ["1 C at 1.97 Å, and straight above C at a depth of 1.97 Å", "4 Rh at 2.65 Å, and straight above Ta at a depth of 3.30 Å", "4 Rh at 2.53 Å and 1 Rh at 2.63 Å, and straight above Rh at a depth of 2.63 Å"], "bader_charges_from_the_first_layer_up_e": [-0.16, -0.02, -0.06], "Hirshfeld_moments_from_the_first_layer_up_muB": [0.0, 0.0, 0.0], "top_layer's_d_band_centre_within_-10_to_8_eV_of_the_Fermi_level_eV": -1.84, "work_function_eV": 4.34, "atoms_ang": ["Ta 0.000 0.000 2.000", "C 2.184 0.437 2.000", "C 0.000 0.000 4.227", "Ta 2.184 0.437 4.227", "Ta 0.000 0.000 6.430", "C 2.184 0.437 6.454", "C 0.000 0.000 8.647", "Ta 2.184 0.437 8.693", "Ta 0.000 0.000 10.894", "C 2.183 0.437 10.882", "C 0.000 0.000 13.123", "Ta 2.183 0.437 13.067", "Ta 0.000 0.000 15.316", "C 2.183 0.437 15.359", "Ta 2.183 0.437 17.567", "C 0.000 0.000 17.465", "Rh 0.000 0.000 19.440", "Rh 2.183 0.437 20.870", "Rh 4.367 0.874 22.068"]}}, "run_times": ["r²SCAN+rVV10 relaxation of a clean slab (16 atoms): 367 s on 16 vCPUs (Intel Xeon).", "r²SCAN+rVV10 relaxation of whole layers, with the search for lower states, in the DFT code, 7 runs (17 to 19 atoms): 239 to 1,069 s each on 16 vCPUs (AMD EPYC, Intel Xeon).", "r²SCAN+rVV10 relaxation of whole layers from a shifted start, with no symmetry, in the DFT code, 7 runs (17 to 19 atoms): 109 to 289 s each on 16 vCPUs (AMD EPYC, Intel Xeon).", "PBEsol relaxation of a clean slab (16 atoms): 26 s on 16 vCPUs (Intel Xeon).", "PBEsol relaxation of whole layers, with the search for lower states, in the DFT code, 3 runs (17 to 19 atoms): 73 to 361 s each on 16 vCPUs (AMD EPYC, Intel Xeon).", "PBEsol relaxation of whole layers from a shifted start, with no symmetry, in the DFT code, 3 runs (17 to 19 atoms): 49 to 394 s each on 16 vCPUs (AMD EPYC, Intel Xeon).", "rev-vdW-DF2 relaxation of a clean slab (16 atoms): 38 s on 16 vCPUs (Intel Xeon).", "rev-vdW-DF2 relaxation of whole layers, with the search for lower states, in the DFT code, 3 runs (17 to 19 atoms): 140 to 230 s each on 16 vCPUs (AMD EPYC, Intel Xeon).", "rev-vdW-DF2 relaxation of whole layers from a shifted start, with no symmetry, in the DFT code, 3 runs (17 to 19 atoms): 50 to 210 s each on 16 vCPUs (AMD EPYC).", "RPBE relaxation of a clean slab (16 atoms): 18 s on 16 vCPUs (AMD EPYC).", "RPBE relaxation of whole layers, with the search for lower states, in the DFT code, 3 runs (17 to 19 atoms): 118 to 227 s each on 16 vCPUs (AMD EPYC, Intel Xeon).", "RPBE relaxation of whole layers from a shifted start, with no symmetry, in the DFT code, 3 runs (17 to 19 atoms): 59 to 156 s each on 16 vCPUs (AMD EPYC, Intel Xeon).", "r²SCAN+rVV10 single point of a clean slab, with the search for lower states, in the DFT code (16 atoms): 154 s on 16 vCPUs (AMD EPYC).", "r²SCAN+rVV10 states of a free atom in the DFT code (1 atoms): 35 s on 8 vCPUs (AMD EPYC).", "r²SCAN+rVV10 relaxation of a bulk metal in the DFT code (1 atoms): 9 s on 8 vCPUs (AMD EPYC).", "PBEsol single point of a clean slab, with the search for lower states, in the DFT code (16 atoms): 288 s on 16 vCPUs (Intel Xeon).", "PBEsol states of a free atom in the DFT code (1 atoms): 15 s on 8 vCPUs (AMD EPYC).", "PBEsol relaxation of a bulk metal in the DFT code (1 atoms): 8 s on 8 vCPUs (AMD EPYC).", "rev-vdW-DF2 single point of a clean slab, with the search for lower states, in the DFT code (16 atoms): 115 s on 16 vCPUs (AMD EPYC).", "rev-vdW-DF2 states of a free atom in the DFT code (1 atoms): 26 s on 8 vCPUs (AMD EPYC).", "rev-vdW-DF2 relaxation of a bulk metal in the DFT code (1 atoms): 8 s on 8 vCPUs (AMD EPYC).", "RPBE single point of a clean slab, with the search for lower states, in the DFT code (16 atoms): 131 s on 16 vCPUs (AMD EPYC).", "RPBE states of a free atom in the DFT code (1 atoms): 13 s on 8 vCPUs (AMD EPYC).", "RPBE relaxation of a bulk metal in the DFT code (1 atoms): 8 s on 8 vCPUs (AMD EPYC)."]}